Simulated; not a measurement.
{"property": "nucleation of a metal on a surface: a small cluster, flat against heaped", "metal": "Ag", "atoms": 6, "substrate": "W(110), with half a layer of O in threefold hollows (2×1)", "series": ["Ag clusters on W(110), with half a layer of O in threefold hollows (2×1), by the number of atoms", "Clusters of 6 atoms on W(110), with half a layer of O in threefold hollows (2×1), by the metal", "Clusters of 6 Ag atoms, by the substrate"], "slab": "The slab was cut from the bulk crystal, with 4 atomic layers. The lowest 2 are held at the bulk's places. Its cell has 72 atoms.", "method": "Plane-wave PAW DFT, with a dipole correction, a 3×3 k-mesh and 0.15 eV of Gaussian smearing, from which the energies are extrapolated to none. r²SCAN+rVV10 (cutoff 570 eV) chose the structures. RPBE (510 eV) and PBEsol (510 eV) relaxed those again wherever they give a value, with no wider search. All are on r²SCAN+rVV10's lattice. In the DFT code each final energy had a search for lower electronic states with collinear spins, which doesn't try every magnetic order. There is no spin–orbit, zero-point or thermal term, and no vibrations were calculated. The free atom is in each method's lowest state, which needn't be the real atom's.", "search": "The learned potentials PET-MAD-S v1.6.0 and PET-OMat-S v1.0.0 (with D3) and a third one relaxed 490 random, grown and altered starts, and any that split or came within 4.3 Å of its periodic image was dropped. r²SCAN+rVV10 at 450 eV on a 2×2 k-mesh shifted off Γ began to relax 23 of their low structures, and went on with 8, of which 5 had the full settings. A potential also chose some of the relaxations' steps, but every structure here ends on DFT's own forces (at most 0.06 eV/Å, or 0.08 in the other relaxed methods).", "definitions": "A cluster is heaped if an atom sits on top of others, or stands over 1.2 Å above one and clearly further from the slab, so an upright one counts. Any other is called flat, and can be tilted, puckered or even three-dimensional. Either may be a saddle. One under which a bond of the slab has parted counts apart, as reacted. Reactions, alloying and defects weren't searched for. But for their difference, the energies are of the lower of flat and heaped, and a positive binding is a gain.", "known_errors": "This method missed our own marks against measurements. In r²SCAN+rVV10, dimers' binding on metals had a median error of 47% (0.09 eV; always guessing the measured median gives 34%), too strong in 6 of 14, with the right sign in 10 of 11 changes over 0.1 eV. Lone atoms' binding, nearly all on metals, had a median error of 26% (0.53 eV; always guessing the measured median gives 15%), too strong in 21 of 26, with the right sign in 48 of 62 changes over 0.1 eV. Whether the flat cluster of six is the lower gave the observed wetting in 50 of 59 pairs, and wrongly said 'wets' in 9 and 'does not wet' in 0, while guessing that metals alone are wetted gets 50. No nitride, silica or passivated face was among these. A search of twice the effort from another seed, on 25 random pairs of this sort, ended over 0.1 eV lower for 8 of 129 structures and as much higher for 1 (by at most 1.2 eV, or 11% of that one's binding against free atoms). It found 6 forms that the first hadn't, and missed 3. With a denser mesh (and a metal one layer thicker) or a wider sheet, the binding per atom of 12 clusters of four against free atoms moved by at most 0.09 eV (2%). Heaped less flat moved by at most 0.11 eV (10% of its mean size), but for one case whose new search missed the lowest heap, by 2.0 eV.", "doubts": ["Some of these results are doubtful; see the notes after them."], "note": "Its flat form's atoms differ in height by 1.2 Å, so that form isn't a level layer.", "energies_eV": {"heaped less flat, for the whole cluster (positive if flat is lower)": {"r²SCAN+rVV10": 0.0, "PBEsol": -0.05}, "binding per atom, against lone adatoms": {"r²SCAN+rVV10": 0.04, "RPBE": 0.01, "PBEsol": 0.02}, "binding of the last atom, against a lone adatom": {"r²SCAN+rVV10": 0.23, "RPBE": -0.14, "PBEsol": 0.05}, "energy per atom over the bulk metal": {"r²SCAN+rVV10": 0.62, "RPBE": 0.39, "PBEsol": 0.61}, "binding per atom, against free atoms": {"r²SCAN+rVV10": 2.55, "RPBE": 1.63, "PBEsol": 2.48}, "binding against two clusters, of 4 and 2 atoms": {"r²SCAN+rVV10": -0.07, "RPBE": -0.21, "PBEsol": -0.24}, "binding against two clusters, of 3 and 3 atoms": {"r²SCAN+rVV10": -0.75, "RPBE": -0.46, "PBEsol": -0.89}}, "agreement_on_the_sign": {"heaped less flat, for the whole cluster (positive if flat is lower)": "too close to tell, as a value is within 0.05 eV of zero", "binding per atom, against lone adatoms": "too close to tell, as a value is within 0.04 eV of zero"}, "changes_of_form": ["In RPBE the flat cluster became heaped."], "structures_in_r²SCAN+rVV10": {"surface_cell_ang": [[10.95, 0.0], [-3.65, 10.32]], "flat": {"shape": "three-dimensional", "raised_atoms": 0, "distances_between_neighbours_ang": [2.74, 2.75, 2.76, 2.79, 2.85, 2.89], "each_atom's_nearest_in_the_slab_ang": ["W 2.82, W 2.83, W 2.86, O 2.90, O 3.02, O 3.23", "W 2.87, W 2.93, O 2.94, W 3.11, O 3.15", "W 2.80, W 2.84, W 2.89, O 2.97, O 3.02, O 3.19", "O 2.83, W 2.87, W 2.88, W 2.93, O 3.10", "O 2.77, W 2.86, W 2.89, W 2.90", "O 2.53"], "heights_over_the_clean_slab's_highest_atom_but_H_ang": [1.12, 1.3, 1.13, 1.18, 1.15, 2.36], "largest_move_of_a_slab_atom_but_H_ang": 0.07, "bader_charge_e": -0.14, "atoms'_Hirshfeld_moments_muB": [0.0, 0.0, 0.0, 0.0, 0.0, 0.0], "moment_of_the_cell_muB": 0.0, "work_function_eV": 4.29, "binding_within_the_cluster_lifted_off_and_frozen_eV": 6.86, "binding_of_that_frozen_cluster_to_the_slab_eV": 8.44, "distance_to_its_periodic_image_ang": 5.4, "atoms_from_its_middle_ang": ["Ag -3.05 2.05 -0.25", "Ag -1.94 -0.47 -0.07", "Ag -1.18 -3.10 -0.24", "Ag 3.21 -0.56 -0.19", "Ag 2.27 2.02 -0.23", "Ag 0.70 0.06 0.98"], "nearest_slab_atoms_ang": ["O 0.66 -0.76 -1.40", "O -0.25 1.86 -1.37", "W -0.85 -1.56 -2.56", "W -1.74 1.00 -2.53", "W -2.64 3.63 -2.56", "W 0.10 -4.17 -2.54", "W 1.08 0.91 -2.57", "W -4.39 0.90 -2.51", "W 3.74 1.04 -2.52", "W 2.03 -1.70 -2.55", "W -2.55 -4.28 -2.50", "W 2.85 3.62 -2.57", "O -5.74 1.85 -1.32", "W 4.65 -1.57 -2.54", "O 1.56 -3.35 -1.36", "O -3.98 -3.35 -1.35", "O 6.09 -0.77 -1.33", "W -3.47 -1.68 -2.50", "O -1.17 4.43 -1.36", "O 4.28 4.40 -1.33"]}, "heaped": {"shape": "three-dimensional", "raised_atoms": 1, "distances_between_neighbours_ang": [2.68, 2.7, 2.73, 2.75, 2.77, 2.78, 2.8, 3.29], "each_atom's_nearest_in_the_slab_ang": ["O 2.85, W 2.85, W 2.85, W 2.88, O 3.15", "W 2.83, O 2.88, W 2.90, W 2.91, O 3.13, O 3.21", "O 2.81, W 2.84, W 2.88, W 2.89", "W 2.81, W 2.89, W 2.92, O 2.99, O 3.02", "O 3.89", "O 2.45"], "heights_over_the_clean_slab's_highest_atom_but_H_ang": [1.13, 1.15, 1.17, 1.16, 3.38, 2.36], "largest_move_of_a_slab_atom_but_H_ang": 0.09, "bader_charge_e": -0.05, "atoms'_Hirshfeld_moments_muB": [0.0, 0.0, 0.0, 0.0, 0.0, 0.0], "moment_of_the_cell_muB": 0.0, "work_function_eV": 4.22, "binding_within_the_cluster_lifted_off_and_frozen_eV": 7.22, "binding_of_that_frozen_cluster_to_the_slab_eV": 8.08, "distance_to_its_periodic_image_ang": 5.5, "atoms_from_its_middle_ang": ["Ag 1.57 2.48 -0.59", "Ag -2.95 -0.03 -0.58", "Ag 2.49 -0.16 -0.56", "Ag -1.97 -2.63 -0.56", "Ag 1.40 0.94 1.65", "Ag -0.55 -0.58 0.64"], "nearest_slab_atoms_ang": ["O -0.05 -0.29 -1.74", "W -1.58 -1.12 -2.90", "W -2.47 1.47 -2.93", "W 1.28 -1.25 -2.89", "O -1.04 2.28 -1.71", "W 0.35 1.36 -2.91", "W 2.10 4.05 -2.91", "W 3.91 -1.13 -2.88", "W 3.02 1.48 -2.88", "O -5.60 -0.32 -1.69", "W -0.65 -3.72 -2.89", "W -4.23 -1.25 -2.88", "W -3.29 -3.84 -2.87", "O -4.72 -2.91 -1.71", "O 0.81 -2.91 -1.70", "O 4.52 2.29 -1.69", "O 3.55 4.85 -1.69"]}}, "lone_adatom": {"binding_against_the_free_atom_eV": {"r²SCAN+rVV10": 2.51, "RPBE": 1.62, "PBEsol": 2.46}, "in_r²SCAN+rVV10": {"each_atom's_nearest_in_the_slab_ang": ["W 2.79, W 2.81, W 2.81, O 2.95, O 3.03"], "heights_over_the_clean_slab's_highest_atom_but_H_ang": [1.08], "largest_move_of_a_slab_atom_but_H_ang": 0.06, "bader_charge_e": 0.01, "atoms'_Hirshfeld_moments_muB": [0.0], "moment_of_the_cell_muB": 0.0, "work_function_eV": 4.59}}, "free_atom's_unpaired_electrons": {"r²SCAN+rVV10": 1.0, "RPBE": 1.0, "PBEsol": 1.0}, "bulk_metal_cohesive_energy_eV": {"r²SCAN+rVV10": 3.17, "RPBE": 2.02, "PBEsol": 3.09}, "clean_slab_in_r²SCAN+rVV10": {"work_function_eV": 5.13}, "other_runs": "Those of the lone adatom, the clean slab and the other references are in this pair's record of two atoms, and each smaller cluster's in its own.", "notes_on_the_results": {"doubts": ["With 4, 5 and 6 Ag a learned potential gave a lower structure that came too near its periodic image, such as an endless chain, so a larger cell may hold a lower and longer shape."]}, "run_times": ["relaxations with a learned potential, and not DFT, 5 runs (78 atoms): 1 to 21 s each on one shared H100.", "search for a cluster's structures on the learned potential PET-MAD-S v1.6.0 (78 atoms): 277 s on 8 vCPUs (Intel Xeon).", "search for a cluster's structures on the learned potential PET-OMat-S v1.0.0 (78 atoms): 320 s on 8 vCPUs (AMD EPYC).", "r²SCAN+rVV10 points of a first look at a cluster, in the DFT code, 10 runs (78 atoms): 10 to 24 s each on one H100.", "r²SCAN+rVV10 points of a first look at a cluster (first steps chosen on PET-OMat-S v1.0.0, corrected to them), in the DFT code, 5 runs (78 atoms): 17 to 25 s each on one H100.", "r²SCAN+rVV10 points of a first look at a cluster (first steps chosen on PET-MAD-S v1.6.0, corrected to them), in the DFT code, 8 runs (78 atoms): 17 to 37 s each on one H100.", "r²SCAN+rVV10 points that relax a cluster, with the search for lower states (first steps chosen on PET-MAD-S v1.6.0, corrected to them), in the DFT code, 4 runs (78 atoms): 50 to 66 s each on one H100.", "r²SCAN+rVV10 points that relax a cluster, with the search for lower states, in the DFT code (78 atoms): 45 s on one H100.", "RPBE points that relax a cluster, with the search for lower states (first steps chosen on PET-MAD-S v1.6.0, corrected to them), in the DFT code, 2 runs (78 atoms): 40 s each on one H100.", "PBEsol points that relax a cluster, with the search for lower states (first steps chosen on PET-MAD-S v1.6.0, corrected to them), in the DFT code, 2 runs (78 atoms): 33 to 44 s each on one H100.", "r²SCAN+rVV10 single points of a cluster lifted off its slab, with the search for lower states, in the DFT code, 2 runs (6 atoms): 11 to 15 s each on one H100."]}